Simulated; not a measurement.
{"series": "The ideal strength of diamond-cubic Si in shear on (1 1 1) along [1 1 -2], with a guest on 1 of 8 Si sites", "what_changes": "the guest", "about": "These values are gathered from the members' own records, and the series may have further members that aren't given here. A pair of members is compared in the methods that have both. The methods disagree on it if two put it in opposite orders, each by more than any stated margin, and it's otherwise too close to tell if one is within that margin. Signs are counted likewise. A percentage is null where the mean size is within the margin. Agreement between methods doesn't show that they're right.", "quantities": [{"quantity": "the peak stress, in GPa", "methods_and_checks": ["The ideal strength is the first peak of the true stress against the engineering strain, along a path that keeps the cell's periodicity and the symmetry that the load leaves. It is an upper bound for a crystal with no defects, and real ones usually fail far below it. But where a guest's first peak comes at under 65% of the strain of the pure host's, its path is followed on, and a clearly higher peak is given in its place, unless the cell keeps a strain of over 5% along the load, or a change in energy of over 0.2 eV, once it's unloaded from there. Each functional followed its own path in VASP 6.6.1 (a patched build), but any value of HSE06's is an estimate from a single point. Earlier instabilities were tested only in the pure host. Values of this sort haven't been checked against measurements."], "members": [{"member": "B", "note": "HSE06's estimate is rough, since on its coarser k-mesh the same estimate of r²SCAN's own stress is 7% off. ", "r2SCAN": 10.1, "PBEsol": 7.22, "RPBE": 8.26, "HSE06": 9.26}, {"member": "C", "r2SCAN": 8.78, "PBEsol": 5.78, "RPBE": 7.08, "HSE06": 8.95}, {"member": "Ge", "note": "HSE06's estimate is rough, since on its coarser k-mesh the same estimate of r²SCAN's own stress is 9% off. ", "r2SCAN": 8.96, "PBEsol": 6.45, "RPBE": 7.44, "HSE06": 9.29}, {"member": "As", "note": "HSE06's estimate is rough, since on its coarser k-mesh the same estimate of r²SCAN's own stress is 13% off. The peak is far out, so a distortion that the path forbids may well set in much earlier. ", "r2SCAN": 7.88, "PBEsol": 5.2, "RPBE": 6.34, "HSE06": 7.84}, {"member": "Sn", "note": "HSE06's estimate is rough, since on its coarser k-mesh the same estimate of r²SCAN's own stress is 12% off. ", "r2SCAN": 7.39, "PBEsol": 5.34, "RPBE": 6.18, "HSE06": 7.64}], "agreement": {"margin": 0.2, "all methods": {"on_each_member's_sign": {"agree": 5, "disagree": 0}, "on_each_pair's_order": {"agree": 7, "disagree": 0, "too_close_to_tell": 3}}, "PBEsol against r2SCAN": {"on_each_member's_sign": {"agree": 5, "disagree": 0}, "on_each_pair's_order": {"agree": 8, "disagree": 0, "too_close_to_tell": 2}, "mean_difference": -2.62, "mean_absolute_difference_as_percent_of_the_mean_size": 30.4, "mean_absolute_difference_in_changes_between_members_as_percent_of_their_mean_size": 34.9}, "RPBE against r2SCAN": {"on_each_member's_sign": {"agree": 5, "disagree": 0}, "on_each_pair's_order": {"agree": 8, "disagree": 0, "too_close_to_tell": 2}, "mean_difference": -1.56, "mean_absolute_difference_as_percent_of_the_mean_size": 18.1, "mean_absolute_difference_in_changes_between_members_as_percent_of_their_mean_size": 22.2}, "HSE06 against r2SCAN": {"on_each_member's_sign": {"agree": 5, "disagree": 0}, "on_each_pair's_order": {"agree": 7, "disagree": 0, "too_close_to_tell": 3}, "mean_difference": -0.026, "mean_absolute_difference_as_percent_of_the_mean_size": 3.8, "mean_absolute_difference_in_changes_between_members_as_percent_of_their_mean_size": 40.5}}}, {"quantity": "the peak stress's change from the pure host's, in per cent", "methods_and_checks": ["The ideal strength is the first peak of the true stress against the engineering strain, along a path that keeps the cell's periodicity and the symmetry that the load leaves. It is an upper bound for a crystal with no defects, and real ones usually fail far below it. But where a guest's first peak comes at under 65% of the strain of the pure host's, its path is followed on, and a clearly higher peak is given in its place, unless the cell keeps a strain of over 5% along the load, or a change in energy of over 0.2 eV, once it's unloaded from there. Each functional followed its own path in VASP 6.6.1 (a patched build), but any value of HSE06's is an estimate from a single point. Earlier instabilities were tested only in the pure host. Values of this sort haven't been checked against measurements."], "members": [{"member": "B", "note": "HSE06's estimate is rough, since on its coarser k-mesh the same estimate of r²SCAN's own stress is 7% off. ", "PBEsol": 7.8, "RPBE": 5.8}, {"member": "C", "PBEsol": -13.7, "RPBE": -9.2}, {"member": "Ge", "note": "HSE06's estimate is rough, since on its coarser k-mesh the same estimate of r²SCAN's own stress is 9% off. ", "PBEsol": -3.7, "RPBE": -4.6}, {"member": "As", "note": "HSE06's estimate is rough, since on its coarser k-mesh the same estimate of r²SCAN's own stress is 13% off. The peak is far out, so a distortion that the path forbids may well set in much earlier. ", "r2SCAN": -16.7, "PBEsol": -22.3, "RPBE": -18.8}, {"member": "Sn", "note": "HSE06's estimate is rough, since on its coarser k-mesh the same estimate of r²SCAN's own stress is 12% off. ", "r2SCAN": -21.9, "PBEsol": -20.3, "RPBE": -20.8}]}]}